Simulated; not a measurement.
{"material": "Fm-3m Li₂Se(110) on P4/nmm PrOBr(001)", "family": "junctions of semiconductors and insulators", "design": {"substrate": "PrOBr", "film": "Li2Se", "fit": 1}, "method": "One abrupt interface between two stoichiometric slabs in vacuum, at 0 K, with the film strained to the substrate. Indices are on the axes of each space group's standard setting. Each crystal was relaxed beforehand in r²SCAN+rVV10 in VASP. The learned potential PET-MAD ranked its faces and endings, and with D3 chose the arrangement, and but for magnetic metals and some other magnets set the film's thinning and inner displacements and each slab's far face, which DFT holds as they are. r²SCAN+rVV10 in our DFT code (PAW, 480 eV, dipole correction) relaxed up to 6 Å on each side of the interface, and the same atoms of each slab alone, for up to three pairs of endings. The values are those of the pair with the highest work of separation less the cost of its two cuts, which is the potential's less what the bare slabs gain in DFT. Band edges are those of the unstrained bulk crystals in HSE06, plus any spin–orbit shift from r²SCAN in VASP, lined up by the atoms' potentials in each slab's middle, and followed to the interface along any field there.", "check_against_measurements": {"summary": "The valence offsets were compared with published measurements on 103 pairs, whatever face was measured, and the conduction offsets on 40, many of them derived from measured gaps. They were 0.91 and 0.93 eV off (root mean square). Half of the valence offsets were within 0.38 eV, but 19 missed by over 1 eV, and the worst by 3.9 eV. Sorted afterwards, those with a face that is said to be made neutral by a partly filled plane, or with a warning of a field, did no better than predicting no change, and those with a gap of over 6 eV were about 1.2 eV off. The work and the dipole are unchecked. About a fifth of the library was added after this comparison: most of its magnets, ordered alloys and semimetals, every crystal of over 24 atoms, and those with Pr, Nd or a noble gas.", "properties": {"valence offset": {"bar": "missed, with a mean error in a change of 0.92 eV, against a bar of 0.35 and 1.76 for predicting no change", "least_change_taken_as_resolved": "0.95 eV"}, "conduction offset": {"bar": "missed, with a mean error in a change of 0.70 eV, against a bar of 0.35 and 1.42 for predicting no change", "least_change_taken_as_resolved": "0.95 eV"}}}, "known_limit": "Our DFT code often warns that a k-mesh, which is shifted off Γ, lacks the crystal's symmetry. For 107 bulk crystals with that warning, the HSE06 gaps were within 0.1 eV of VASP's. Its effect on the slabs is untested.", "warnings": ["The 4f electrons of Pr are held in the core, as for a trivalent atom, by pslibrary's PAW files with an added f projector that was set by agreement with VASP.", "In real PrOBr, 4f levels can lie inside this gap, which may then be narrower by over 1 eV, with a higher valence edge, and neither code has them.", "Nothing tests how far the two crystals would react in time, or whether this interface could be grown. Other faces, endings or oxygen contents can give very different values."], "substrate": {"formula": "PrOBr", "space_group": "P4/nmm", "lattice_lengths_A": [4.102, 4.102, 7.367], "face": "(001)", "cells_in_the_ending": 1, "outer_planes_before_relaxing": "Br, Pr at 1.5 Å, O₂ at 2.7 Å", "on_the_relaxed_bare_face": "each element's outermost atom lies at a depth of 0.0 Å for Br, 1.6 Å for Pr and 2.8 Å for O", "hse06_gap_eV": 5.38, "r2scan_rvv10_gap_without_spin_orbit_coupling_eV": 4.8, "spin_orbit_coupling_included": true, "bare_ionisation_energy_eV": 7.69, "bare_electron_affinity_eV": 2.32}, "film": {"formula": "Li2Se", "space_group": "Fm-3m", "lattice_lengths_A": [5.954, 5.954, 5.954], "face": "(110)", "cells_in_the_ending": 1, "outer_planes_before_relaxing": "Li₂Se, Li₂Se at 2.1 Å", "on_the_relaxed_bare_face": "each element's outermost atom lies at a depth of 0.0 Å for Se and 0.1 Å for Li", "note": "The lattice lengths are the unstrained crystal's, and the bare levels the strained film's.", "hse06_gap_eV": 3.68, "r2scan_rvv10_gap_without_spin_orbit_coupling_eV": 3.4, "spin_orbit_coupling_included": true, "bare_ionisation_energy_eV": 5.64, "bare_electron_affinity_eV": 1.97}, "fit": "2 cells of Li₂Se(110) on 3 of PrOBr(001), with [1-10] along [100], in 50.5 Å² and 108 atoms; the film is strained by +3.4% and −2.6% in the plane and −0.1% along its normal", "values": {"valence_offset_eV": 2.05, "conduction_offset_eV": 0.35, "work_of_separation_J_per_m2": 0.36, "shortest_distance_across_A": 2.57, "interface_dipole_eV": 0.0, "alignment": "staggered (type II), with the lower conduction edge in PrOBr and the higher valence edge in Li₂Se"}, "standard_errors": {}, "definitions": {"valence_offset_eV": "The film's valence edge less the substrate's.", "conduction_offset_eV": "The film's conduction edge less the substrate's.", "work_of_separation_J_per_m2": "The energy to part the interface into two relaxed slabs, with the film still strained.", "shortest_distance_across_A": "The shortest distance between an atom of the substrate and one of the film.", "interface_dipole_eV": "How far joining raises the film's levels against the substrate's, from where a common vacuum level puts them."}, "search": ["the learned potential PET-MAD, with D3's dispersion, relaxed 32 placings, and has a work of separation of 0.47 J/m² for this one", "PrOBr ends, before relaxing and in one cell of its face, in Br, Pr at 1.5 Å, O₂ at 2.7 Å", "Li₂Se ends, before relaxing and in one cell of its face, in Li₂Se, Li₂Se at 2.1 Å", "the potential has no spin, and was given La in place of Pr"], "other_endings": [], "bonding": "shortest distance across 2.57 Å (Li–Br, the film's atom first); contacts within 1.17 times their covalent radii and 0.7 Å of both atoms' shortest: Li–Br 7.9 per nm² at 2.57–2.76 Å", "structure": {"cell_A": [[4.102, 0.0, 0.0], [0.0, 12.307, 0.0], [0.0, 0.0, 53.76]], "symbols": "Br Pr O O Pr Br Br Pr O O Pr Br Br Pr O O Pr Br Br Pr O O Pr Br Br Pr O O Pr Br Br Pr O O Pr Br Br Pr O O Pr Br Br Pr O O Pr Br Br Pr O O Pr Br Li Li Se Li Li Se Li Li Se Li Li Se Li Li Se Li Li Se Li Li Se Li Li Se Li Li Se Li Li Se Li Li Se Li Li Se Li Li Se Li Li Se Li Li Se Li Li Se Li Li Se Li Li Se", "substrate_atoms": 54, "positions_from_the_learned_potential_A": [[2.05, 0.0, 7.12], [0.0, 2.05, 8.72], [0.01, 0.0, 9.93], [2.06, 2.05, 9.93], [2.05, 0.0, 11.15], [0.0, 2.05, 12.66], [2.05, 0.0, 14.67], [0.0, 2.05, 16.16], [0.0, 0.0, 17.35], [2.05, 2.05, 17.35], [2.05, 0.0, 18.54], [0.0, 2.05, 20.03], [2.05, 0.0, 22.04], [0.0, 2.09, 23.49], [0.0, 12.3, 24.61], [2.05, 2.09, 24.71], [2.05, 0.0, 25.81], [0.0, 1.85, 27.38], [2.05, 4.1, 7.12], [0.0, 6.15, 8.72], [0.01, 4.1, 9.93], [2.06, 6.15, 9.93], [2.05, 4.1, 11.15], [0.0, 6.15, 12.66], [2.05, 4.1, 14.67], [0.0, 6.15, 16.16], [0.0, 4.1, 17.35], [2.05, 6.15, 17.35], [2.05, 4.1, 18.54], [0.0, 6.15, 20.03], [2.05, 4.1, 22.04], [0.0, 6.15, 23.63], [0.01, 4.12, 24.85], [2.06, 6.15, 24.88], [2.05, 4.06, 26.04], [4.1, 6.14, 27.75], [2.05, 8.21, 7.12], [0.0, 10.25, 8.72], [0.01, 8.21, 9.93], [2.06, 10.26, 9.93], [2.05, 8.21, 11.15], [0.0, 10.26, 12.66], [2.05, 8.2, 14.67], [0.0, 10.26, 16.16], [0.0, 8.2, 17.35], [2.05, 10.26, 17.35], [2.05, 8.2, 18.54], [0.0, 10.26, 20.03], [2.05, 8.2, 22.04], [0.0, 10.21, 23.49], [0.0, 8.19, 24.85], [2.05, 10.21, 24.71], [2.05, 8.25, 26.04], [0.0, 10.46, 27.4], [4.1, 7.83, 46.58], [4.1, 4.41, 46.57], [2.05, 9.2, 46.64], [2.05, 4.55, 44.58], [2.04, 7.69, 44.58], [4.1, 6.12, 44.64], [4.1, 7.66, 42.5], [4.1, 4.59, 42.49], [2.05, 9.2, 42.47], [2.05, 4.58, 40.4], [2.05, 7.67, 40.4], [4.1, 6.12, 40.4], [4.1, 7.66, 38.3], [4.1, 4.59, 38.3], [2.05, 9.2, 38.3], [2.05, 4.58, 36.2], [2.05, 7.67, 36.2], [4.1, 6.12, 36.2], [4.1, 7.69, 34.13], [4.1, 4.56, 34.13], [2.05, 9.23, 34.14], [2.05, 4.61, 32.09], [2.05, 7.64, 32.09], [4.1, 6.13, 32.12], [0.0, 7.63, 30.04], [4.1, 4.62, 30.05], [2.05, 9.01, 30.02], [4.1, 1.67, 46.58], [4.1, 10.57, 46.57], [2.05, 3.04, 46.64], [2.05, 10.7, 44.58], [2.04, 1.54, 44.58], [4.1, 12.28, 44.64], [4.1, 1.5, 42.5], [4.1, 10.74, 42.49], [2.05, 3.05, 42.47], [2.05, 10.73, 40.4], [2.05, 1.51, 40.4], [4.1, 12.28, 40.4], [4.1, 1.5, 38.3], [4.1, 10.74, 38.3], [2.05, 3.05, 38.3], [2.05, 10.73, 36.2], [2.05, 1.51, 36.2], [4.1, 12.28, 36.2], [4.1, 1.48, 34.06], [4.1, 10.77, 34.06], [2.05, 3.02, 34.14], [2.05, 10.7, 31.95], [2.05, 1.56, 31.95], [4.1, 12.28, 31.88], [0.0, 1.8, 29.95], [4.1, 10.45, 29.97], [2.05, 3.25, 30.02]], "relaxed_positions_A": [[2.05, 0.0, 7.12], [0.0, 2.05, 8.72], [0.01, 0.0, 9.93], [2.06, 2.05, 9.93], [2.05, 0.0, 11.15], [0.0, 2.05, 12.66], [2.05, 0.0, 14.67], [0.0, 2.05, 16.16], [0.0, 0.0, 17.35], [2.05, 2.05, 17.35], [2.05, 0.0, 18.54], [0.0, 2.05, 20.03], [2.05, 0.0, 22.04], [-0.0, 2.1, 23.49], [0.0, 12.31, 24.56], [2.05, 2.1, 24.68], [2.05, 0.0, 25.74], [-0.0, 1.82, 27.31], [2.05, 4.1, 7.12], [0.0, 6.15, 8.72], [0.01, 4.1, 9.93], [2.06, 6.15, 9.93], [2.05, 4.1, 11.15], [0.0, 6.15, 12.66], [2.05, 4.1, 14.67], [0.0, 6.15, 16.16], [0.0, 4.1, 17.35], [2.05, 6.15, 17.35], [2.05, 4.1, 18.54], [0.0, 6.15, 20.03], [2.05, 4.1, 22.04], [0.0, 6.15, 23.66], [0.0, 4.11, 24.83], [2.05, 6.15, 24.87], [2.05, 4.05, 26.02], [4.1, 6.14, 27.66], [2.05, 8.21, 7.12], [0.0, 10.25, 8.72], [0.01, 8.21, 9.93], [2.06, 10.26, 9.93], [2.05, 8.21, 11.15], [0.0, 10.26, 12.66], [2.05, 8.2, 14.67], [0.0, 10.26, 16.16], [0.0, 8.2, 17.35], [2.05, 10.26, 17.35], [2.05, 8.2, 18.54], [0.0, 10.26, 20.03], [2.05, 8.2, 22.04], [-0.0, 10.2, 23.5], [0.0, 8.19, 24.84], [2.05, 10.2, 24.68], [2.05, 8.25, 26.02], [0.0, 10.49, 27.32], [4.11, 7.83, 46.53], [4.1, 4.42, 46.53], [2.05, 9.2, 46.6], [2.05, 4.56, 44.53], [2.05, 7.7, 44.53], [4.1, 6.13, 44.6], [4.1, 7.66, 42.45], [4.1, 4.6, 42.45], [2.05, 9.21, 42.43], [2.05, 4.59, 40.36], [2.05, 7.67, 40.36], [4.1, 6.13, 40.36], [4.1, 7.66, 38.26], [4.1, 4.6, 38.26], [2.05, 9.21, 38.26], [2.05, 4.59, 36.15], [2.05, 7.67, 36.15], [4.1, 6.13, 36.15], [4.1, 7.69, 34.08], [4.1, 4.57, 34.08], [2.05, 9.24, 34.06], [2.05, 4.61, 32.02], [2.05, 7.65, 32.01], [4.1, 6.13, 32.04], [-0.0, 7.61, 29.98], [4.1, 4.64, 29.98], [2.05, 8.99, 29.88], [4.11, 1.68, 46.53], [4.1, 10.57, 46.53], [2.05, 3.05, 46.6], [2.05, 10.71, 44.53], [2.05, 1.55, 44.53], [4.1, 12.28, 44.6], [4.1, 1.51, 42.45], [4.1, 10.75, 42.45], [2.05, 3.05, 42.43], [2.05, 10.74, 40.36], [2.05, 1.52, 40.36], [4.1, 12.28, 40.36], [4.1, 1.51, 38.26], [4.1, 10.75, 38.26], [2.05, 3.05, 38.26], [2.05, 10.74, 36.15], [2.05, 1.52, 36.15], [4.1, 12.28, 36.15], [4.1, 1.48, 34.02], [4.1, 10.78, 34.02], [2.05, 3.02, 34.06], [2.05, 10.69, 31.88], [2.05, 1.57, 31.88], [4.1, 12.28, 31.78], [-0.0, 1.81, 29.89], [4.1, 10.45, 29.89], [2.05, 3.27, 29.9]], "largest_force_eV_per_A": 0.06}, "run_times": ["structure search with the learned potential PET-MAD and D3 (108 atoms): 195 s on 16 vCPUs (AMD EPYC).", "r²SCAN+rVV10 potentials and edges of a bulk crystal in our DFT code, 2 runs (3 to 6 atoms): 9 to 11 s each on 16 vCPUs (AMD EPYC).", "HSE06 band edges of a bulk crystal in our DFT code (6 atoms): 23 s on 16 vCPUs (AMD EPYC).", "HSE06 band edges of a bulk crystal in our DFT code (3 atoms): 5 s on 16 vCPUs (AMD EPYC).", "r²SCAN+rVV10 relaxation of a slab in our DFT code, 3 runs (54 to 108 atoms): 67 to 657 s each on 16 vCPUs (Intel Xeon).", "r²SCAN+rVV10 single point of a slab in our DFT code, 3 runs (54 to 108 atoms): 25 to 189 s each on 16 vCPUs (AMD EPYC, Intel Xeon)."]}